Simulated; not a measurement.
{"formula": "RbY6C2Br12", "space_group": "P-1", "property": "Bader charges", "method": {"name": "r²SCAN+rVV10, with Bader's analysis of the density", "program": "our DFT code", "known_error": "In our tests on over 100 crystals, our DFT code's and VASP's mean charges of an element differed by 0.01 e in the median, and by about 0.3 e at most, in perchlorates, where our DFT code's match a calculation with all the electrons."}, "notes": ["Sites are numbered by element in the order of the structure's list, and are given only where an element's atoms differ by 0.05 e or more.", "A Bader charge is not an oxidation state: in a salt it's usually smaller, and in an alloy it also counts how the atoms share the space.", "Our own script averages the atoms' charges, and gives any maximum of the density on a bond between two like atoms of a non-metal or metalloid to those atoms.", "The remaining notes are on the crystal's structure and ground state.", "r²SCAN+rVV10 can choose the wrong magnetic order, or give one to a crystal that really has none."], "caution": "The crystal's structure or ground state is in some doubt; see the notes after the results.", "structure": {"cell": {"a": 8.703, "b": 8.743, "c": 9.238, "alpha": 70.18, "beta": 71.4, "gamma": 72.24}, "sites": [["Rb", "1a", 0, 0, 0], ["Y", "2i", 0.2199, 0.5956, 0.4771], ["Y", "2i", 0.3773, 0.5215, 0.8245], ["Y", "2i", 0.4686, 0.218, 0.5953], ["C", "2i", 0.4724, 0.506, 0.5794], ["Br", "2i", 0.055, 0.6491, 0.7836], ["Br", "2i", 0.1327, 0.281, 0.572], ["Br", "2i", 0.2153, 0.9318, 0.3541], ["Br", "2i", 0.2815, 0.5903, 0.1398], ["Br", "2i", 0.3375, 0.1926, 0.9268], ["Br", "2i", 0.4258, 0.8637, 0.7101]], "relaxed_in": "r²SCAN+rVV10", "starting_structure": "a guess, made by putting other elements into another crystal's structure, and relaxing or resizing it with learned potentials"}, "values": {"mean_charges_e": {"Rb": 0.89, "Y": 1.88, "C": -1.58, "Br": -0.75}, "charges_of_unlike_sites_e": {"Y1": 1.84, "Y2": 1.95, "Y3": 1.85, "Br1": -0.73, "Br2": -0.77, "Br3": -0.71, "Br4": -0.79, "Br5": -0.74, "Br6": -0.78}, "mean_basin_volumes_Å3": {"Rb": 31.9, "Y": 15.2, "C": 15.3, "Br": 38.0}}, "ground_state": {"method": "r²SCAN+rVV10", "program": "our DFT code", "energy_above_hull_meV_per_atom": 0, "magnetic_order": "ferromagnetic", "kind_of_order_is_decided_in_this_method": false}, "notes_on_the_results": {"notes": ["The remaining notes are on the crystal's structure and ground state.", "The magnetic order is undecided, since a rougher run with opposed spins, which are slight within the atomic spheres, ended near or below parallel spins and wasn't followed up.", "In r²SCAN+rVV10, a gap as narrow as this crystal's is often half the real one, or less."]}, "run_times": {"this_property": ["Our DFT code, r²SCAN+rVV10 single point with Bader charges (21 atoms, 80 k-points, spin-polarised): 79 s on 16 vCPUs (Intel Xeon)."]}}